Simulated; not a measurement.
{"formula": "NaAt·2H2O", "space_group": "P-1", "property": "Bader charges", "method": {"name": "r²SCAN+rVV10, with Bader's analysis of the density", "program": "our DFT code", "known_error": "In our tests on over 100 crystals, our DFT code's and VASP's mean charges of an element differed by 0.01 e in the median, and by about 0.3 e at most, in perchlorates, where our DFT code's match a calculation with all the electrons."}, "notes": ["A Bader charge is not an oxidation state: in a salt it's usually smaller, and in an alloy it also counts how the atoms share the space.", "Our own script averages the atoms' charges, and gives any maximum of the density on a bond between two like atoms of a non-metal or metalloid to those atoms.", "The values leave out spin–orbit coupling.", "The remaining notes are on the crystal's structure and ground state.", "Nearly all the compounds of At from which the hull is built are copies of like elements' compounds, so a missing competing phase is likelier than usual.", "Spin–orbit coupling, left out unless a result names it, is strong in At. In our r²SCAN tests it raised four astatides' formation energies by 0.2 eV per At atom, lowered KAtF₄'s by as much, and narrowed the astatides' gaps by up to 0.9 eV.", "The gap in r²SCAN+rVV10 is typically 20 to 30% too narrow, by our tests.", "With spin–orbit coupling a gap in r²SCAN+rVV10 is usually too narrow, so it needn't be nearer the real one than the gap without."], "values": {"mean_charges_e": {"Na": 0.88, "O": -1.25, "H": 0.58, "At": -0.71}, "mean_basin_volumes_Å3": {"Na": 9.0, "O": 20.3, "H": 2.9, "At": 60.4}}, "structure": {"cell": {"a": 5.896, "b": 7.218, "c": 7.253, "alpha": 109.75, "beta": 98.62, "gamma": 114.21}, "sites": [["Na", "2i", 0.1834, 0.3642, 0.0162], ["O", "2i", 0.2136, 0.7147, 0.2092], ["O", "2i", 0.3828, 0.5139, 0.7954], ["H", "2i", 0.2016, 0.7527, 0.3484], ["H", "2i", 0.2925, 0.3934, 0.6539], ["H", "2i", 0.3792, 0.8409, 0.2274], ["H", "2i", 0.3455, 0.6314, 0.7875], ["At", "2i", 0.1276, 0.8741, 0.7198]], "relaxed_in": "r²SCAN+rVV10", "starting_structure": "a guess, made by putting other elements into another crystal's structure, with its cell estimated from like compounds, by learned potentials and a fit to DFT's volumes"}, "ground_state": {"method": "r²SCAN+rVV10", "program": "our DFT code", "energy_above_hull_meV_per_atom": 0, "magnetic_order": "none"}, "notes_on_the_results": {"notes": ["The basins leave out 3% of the cell, where the density is under 0.001 electrons per bohr³."]}, "run_times": {"this_property": ["Our DFT code, r²SCAN+rVV10 single point with Bader charges (16 atoms, 175 k-points): 18 s on 16 vCPUs (Intel Xeon)."]}}